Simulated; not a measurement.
{"formula": "HfTa3Mn8", "space_group": "P3m1", "property": "plasma frequency and Fermi velocity", "method": {"name": "r²SCAN", "program": "The DFT code and BoltzTraP2 26.3.1", "known_error": "In our tests on 28 metals, its plasma frequencies missed the measured ones by 13% in the median and were mostly too high, most of all in the magnets Fe and FeSn, at 1.7 and 2.6 times the measured."}, "notes": ["BoltzTraP2 interpolated the bands from 914 irreducible k-points. The sums over the Fermi surface are at 300 K, without spin–orbit coupling, averaged over magnetic domains. The plasma frequency is Drude's, unscreened. All electrons are taken to have one mean free path λ, which isn't calculated. Correlations that make electrons heavier are left out.", "These are the figures of the magnetic order that is given, and can change much with that order.", "The remaining notes are on the crystal's structure and ground state.", "r²SCAN can give a metal moments that are too large, or that the real one lacks, and can choose the wrong order."], "caution": "The crystal's structure or ground state is in some doubt; see the notes after the results.", "values": {"plasma_frequency_eV": 1.44, "rms_fermi_velocity_1e5_m_per_s": 1.35, "resistivity_times_mean_free_path_1e-16_ohm_m2": 35.2, "lowest_plasma_frequency_eV": 1.24, "highest_plasma_frequency_eV": 1.53, "resistivity_times_mean_free_path_along_best_axis_1e-16_ohm_m2": 31.5, "resistivity_times_mean_free_path_along_worst_axis_1e-16_ohm_m2": 46.2, "spin_polarisation_of_current_percent": 9}, "structure": {"cell": {"a": 4.984, "c": 8.115}, "sites": [["Hf", "1a", 0, 0, 0], ["Ta", "1a", 0, 0, 0.3771], ["Ta", "1b", "1/3", "2/3", 0.5022], ["Ta", "1b", "1/3", "2/3", 0.8655], ["Mn", "1c", "2/3", "1/3", 0.4389], ["Mn", "1c", "2/3", "1/3", 0.9335], ["Mn", "3d", 0.4957, 0.5043, 0.1893], ["Mn", "3d", 0.8381, 0.1619, 0.6842]], "relaxed_in": "r²SCAN", "starting_structure": "a guess, made by putting other elements into another crystal's structure, and relaxing or resizing it with learned potentials"}, "ground_state": {"method": "r²SCAN", "program": "dft", "energy_above_hull_meV_per_atom": 36, "magnetic_order": "ferrimagnetic", "kind_of_order_is_decided_in_this_method": false}, "notes_on_the_results": {"notes": ["The plasma frequency is 1.53 eV in the ab plane and 1.24 along c, with a root mean square of 1.44.", "The resistivity times λ is 31.5 × 10⁻¹⁶ Ω m² in the ab plane and 46.2 along c, with a harmonic mean of 35.2.", "The mean plasma frequency is 1.06 eV for the majority spin and 0.97 eV for the minority spin, which add in squares. In these sums the two spins have 0.39 and 0.24 states per eV and atom, with root-mean-square velocities of 1.27 and 1.46 × 10⁵ m/s. With one relaxation time, the current's spin polarisation is 9%, in favour of the majority spin.", "The remaining notes are on the crystal's structure and ground state.", "The magnetic order is undecided, since the runs disagree on how the lowest states rank.", "In its magnetic order, a distortion strains the crystal by up to 0.9% and shifts atoms by up to 0.08 Å, which is averaged out in the structure that is given."]}, "run_times": {"this_property": ["r²SCAN single point with band energies, 6 runs (12 atoms, 480 k-points, spin-polarised): from 57 s (bands at 124 k-points) to 1.9 min (bands at 457 k-points) on 16 vCPUs (AMD EPYC), summing to 8.2 min.", "BoltzTraP2, band interpolation and Boltzmann transport, 3 runs (12 atoms, 16 bands): from 6 s (124 irreducible k-points) to 9 s (914 irreducible k-points) on 4 vCPUs (Intel Xeon), summing to 21 s.", "Together these used 2.2 vCPU-hours."]}}